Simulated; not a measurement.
{"material": "C2/m HgCdO₂(100) on I-42m Cu₂CdSnTe₄(101)", "family": "junctions of semiconductors and insulators", "design": {"substrate": "Cu2CdSnTe4", "film": "HgCdO2", "fit": 1}, "method": "One abrupt interface between two stoichiometric slabs in vacuum, at 0 K, with the film strained to the substrate. Indices are on the axes of each space group's standard setting. Each crystal was relaxed beforehand in r²SCAN+rVV10 in VASP. The learned potential PET-MAD ranked its faces and endings, and with D3 chose the arrangement, and but for magnetic metals and some other magnets set the film's thinning and inner displacements and each slab's far face, which DFT holds as they are. r²SCAN+rVV10 in our DFT code (PAW, 480 eV, dipole correction) relaxed up to 6 Å on each side of the interface, and the same atoms of each slab alone, for up to three pairs of endings. The values are those of the pair with the highest work of separation less the cost of its two cuts, which is the potential's less what the bare slabs gain in DFT. Band edges are those of the unstrained bulk crystals in HSE06, plus any spin–orbit shift from r²SCAN in VASP, lined up by the atoms' potentials in each slab's middle, and followed to the interface along any field there.", "check_against_measurements": {"summary": "The valence offsets were compared with published measurements on 103 pairs, whatever face was measured, and the conduction offsets on 40, many of them derived from measured gaps. They were 0.91 and 0.93 eV off (root mean square). Half of the valence offsets were within 0.38 eV, but 19 missed by over 1 eV, and the worst by 3.9 eV. Sorted afterwards, those with a face that is said to be made neutral by a partly filled plane, or with a warning of a field, did no better than predicting no change, and those with a gap of over 6 eV were about 1.2 eV off. The work and the dipole are unchecked. About a fifth of the library was added after this comparison: most of its magnets, ordered alloys and semimetals, every crystal of over 24 atoms, and those with Pr, Nd or a noble gas.", "properties": {"valence offset": {"bar": "missed, with a mean error in a change of 0.92 eV, against a bar of 0.35 and 1.76 for predicting no change", "least_change_taken_as_resolved": "0.95 eV"}, "conduction offset": {"bar": "missed, with a mean error in a change of 0.70 eV, against a bar of 0.35 and 1.42 for predicting no change", "least_change_taken_as_resolved": "0.95 eV"}}}, "known_limit": "Our DFT code often warns that a k-mesh, which is shifted off Γ, lacks the crystal's symmetry. For 107 bulk crystals with that warning, the HSE06 gaps were within 0.1 eV of VASP's. Its effect on the slabs is untested.", "warnings": ["Spin–orbit coupling may close or invert Cu₂CdSnTe₄'s gap, which these edges don't allow for, so they may be out by a few tenths of an eV.", "Nothing tests how far the two crystals would react in time, or whether this interface could be grown. Other faces, endings or oxygen contents can give very different values."], "caution": "Some of these results are doubtful; see the notes after them.", "substrate": {"formula": "Cu2CdSnTe4", "space_group": "I-42m", "lattice_lengths_A": [6.214, 6.214, 12.35], "face": "(101)", "cells_in_the_ending": 1, "outer_planes_before_relaxing": "Te, Sn at 0.6 Å, Te at 1.2 Å, Cu at 2.0 Å", "on_the_relaxed_bare_face": "each element's outermost atom lies at a depth of 0.0 Å for Te, 1.0 Å for Sn, 1.8 Å for Cu and 3.2 Å for Cd", "hse06_gap_eV": 0.51, "r2scan_rvv10_gap_without_spin_orbit_coupling_eV": 0.17, "spin_orbit_coupling_included": true, "bare_ionisation_energy_eV": 5.12, "bare_electron_affinity_eV": 4.61}, "film": {"formula": "HgCdO2", "space_group": "C2/m", "lattice_lengths_A": [6.019, 3.463, 6.466], "face": "(100)", "cells_in_the_ending": 1, "outer_planes_before_relaxing": "O, HgCd at 0.7 Å, O at 1.4 Å, O at 2.9 Å", "on_the_relaxed_bare_face": "each element's outermost atom lies at a depth of 0.0 Å for O, 0.7 Å for Hg and 0.8 Å for Cd", "note": "The lattice lengths are the unstrained crystal's, and the bare levels the strained film's.", "hse06_gap_eV": 1.85, "r2scan_rvv10_gap_without_spin_orbit_coupling_eV": 0.79, "spin_orbit_coupling_included": true, "bare_ionisation_energy_eV": 6.71, "bare_electron_affinity_eV": 4.86}, "fit": "4 cells of HgCdO₂(100) on 2 of Cu₂CdSnTe₄(101), with [001] along [010], in 85.9 Å² and 192 atoms; the film is strained by −0.2% and −3.9% in the plane and +3.6% along its normal", "values": {"valence_offset_eV": -1.78, "conduction_offset_eV": -0.44, "work_of_separation_J_per_m2": 0.72, "shortest_distance_across_A": 2.03, "interface_dipole_eV": -0.19, "alignment": "staggered (type II), with the lower conduction edge in HgCdO₂ and the higher valence edge in Cu₂CdSnTe₄"}, "standard_errors": {"valence_offset_eV": 0.2, "conduction_offset_eV": 0.2, "interface_dipole_eV": 0.2}, "definitions": {"valence_offset_eV": "The film's valence edge less the substrate's.", "conduction_offset_eV": "The film's conduction edge less the substrate's.", "work_of_separation_J_per_m2": "The energy to part the interface into two relaxed slabs, with the film still strained.", "shortest_distance_across_A": "The shortest distance between an atom of the substrate and one of the film.", "interface_dipole_eV": "How far joining raises the film's levels against the substrate's, from where a common vacuum level puts them.", "standard_errors": "Rough allowances for tied endings, a field in a slab, charge in r²SCAN's bands or a semimetal's gap on the k-mesh. They aren't statistical, and leave out the method's own error."}, "search": ["the learned potential PET-MAD, with D3's dispersion, relaxed 64 placings of 2 pairs of endings, and has a work of separation of 0.70 J/m² for this one", "Cu₂CdSnTe₄ ends, before relaxing and in one cell of its face, in Te, Sn at 0.6 Å, Te at 1.2 Å, Cu at 2.0 Å", "HgCdO₂ ends, before relaxing and in one cell of its face, in O, HgCd at 0.7 Å, O at 1.4 Å, O at 2.9 Å"], "other_endings": ["in the same DFT with Cu₂CdSnTe₄ ending in Cu, Te at 0.8 Å, Cd at 1.4 Å, Te at 2.0 Å, which ranks 0.16 J/m² behind: valence offset −1.64 eV, conduction offset −0.31 eV, dipole −0.11 eV and work of separation 0.56 J/m², with a bare ionisation energy of 5.18 eV for Cu₂CdSnTe₄ and O–Cu nearest across (its joined cell's furthest atom, of Cu, moved 1.12 Å; less sure, for charge in r²SCAN's own bands and a rearranged bare slab)"], "bonding": "shortest distance across 2.03 Å (O–Sn, the film's atom first); contacts within 1.17 times their covalent radii and 0.7 Å of both atoms' shortest: O–Sn 2.3 per nm² at 2.03–2.07 Å, Cd–Te 2.3 per nm² at 2.82–3.25 Å, Hg–Te 1.2 per nm² at 2.90 Å", "structure": {"cell_A": [[6.214, 0.0, 0.0], [0.0, 13.825, 0.0], [0.0, 0.0, 60.48]], "symbols": "Cu Te Cd Te Cu Te Sn Te Cu Te Cd Te Cu Te Sn Te Cu Te Cd Te Cu Te Sn Te Cu Te Cd Te Cu Te Sn Te Cu Te Cd Te Cu Te Sn Te Cu Te Cd Te Cu Te Sn Te Cu Te Cd Te Cu Te Sn Te Cu Te Cd Te Cu Te Sn Te O Hg Cd O O Hg Cd O O Hg Cd O O Hg Cd O O Hg Cd O O Hg Cd O O Hg Cd O O Hg Cd O O Hg Cd O O Hg Cd O O Hg Cd O O Hg Cd O O Hg Cd O O Hg Cd O O Hg Cd O O Hg Cd O O Hg Cd O O Hg Cd O O Hg Cd O O Hg Cd O O Hg Cd O O Hg Cd O O Hg Cd O O Hg Cd O O Hg Cd O O Hg Cd O O Hg Cd O O Hg Cd O O Hg Cd O O Hg Cd O O Hg Cd O O Hg Cd O", "substrate_atoms": 64, "positions_from_the_learned_potential_A": [[3.39, 5.9, 8.53], [2.05, 0.39, 7.66], [0.6, 2.09, 9.22], [1.41, 4.84, 9.53], [5.99, 6.87, 10.06], [4.62, 1.74, 10.96], [3.13, 4.05, 11.58], [4.64, 6.31, 12.18], [0.0, 1.29, 12.97], [1.57, 3.18, 13.74], [0.0, 5.45, 14.35], [4.67, 0.81, 14.96], [3.11, 2.69, 15.74], [4.65, 4.58, 16.54], [3.11, 6.84, 17.13], [1.54, 2.19, 17.72], [0.0, 4.09, 18.52], [1.57, 5.97, 19.29], [3.11, 1.33, 19.9], [4.67, 3.6, 20.51], [3.11, 5.48, 21.29], [1.54, 0.46, 22.09], [0.0, 2.72, 22.68], [1.54, 4.98, 23.27], [6.19, 6.87, 24.13], [4.66, 1.87, 24.79], [3.16, 4.17, 25.44], [4.71, 6.39, 26.19], [0.07, 1.47, 26.72], [1.8, 3.12, 27.63], [0.59, 5.53, 27.98], [4.62, 0.92, 28.6], [0.28, 12.81, 8.53], [5.16, 7.3, 7.66], [3.71, 9.01, 9.22], [4.52, 11.76, 9.53], [2.88, 13.78, 10.06], [1.51, 8.65, 10.96], [0.03, 10.96, 11.58], [1.53, 13.22, 12.18], [3.11, 8.21, 12.97], [4.67, 10.09, 13.74], [3.11, 12.36, 14.35], [1.57, 7.72, 14.96], [0.0, 9.6, 15.74], [1.54, 11.5, 16.54], [0.0, 13.76, 17.13], [4.65, 9.1, 17.72], [3.11, 11.0, 18.52], [4.67, 12.88, 19.29], [0.0, 8.24, 19.9], [1.57, 10.51, 20.51], [0.0, 12.39, 21.29], [4.65, 7.38, 22.09], [3.11, 9.64, 22.68], [4.65, 11.9, 23.27], [3.1, 13.77, 24.07], [1.59, 8.78, 24.87], [6.03, 10.94, 25.61], [1.43, 13.26, 25.93], [3.26, 8.43, 26.85], [4.54, 10.37, 27.97], [2.88, 12.66, 28.19], [1.4, 8.06, 28.54], [1.86, 4.21, 52.82], [3.69, 4.21, 52.12], [0.71, 2.48, 52.05], [5.54, 4.21, 51.42], [1.31, 2.48, 49.85], [3.12, 2.49, 49.09], [0.0, 4.21, 49.16], [4.94, 2.49, 48.34], [0.84, 4.12, 46.99], [2.62, 4.25, 46.17], [5.72, 2.53, 46.17], [4.4, 4.39, 45.36], [0.12, 2.39, 43.97], [1.89, 2.52, 43.15], [5.0, 4.26, 43.15], [3.67, 2.66, 42.34], [5.61, 4.12, 40.95], [1.17, 4.25, 40.13], [4.28, 2.53, 40.13], [2.95, 4.39, 39.32], [4.88, 2.39, 37.93], [0.45, 2.52, 37.11], [3.55, 4.26, 37.11], [2.23, 2.66, 36.3], [4.23, 4.34, 34.91], [6.04, 4.29, 34.17], [3.04, 2.55, 34.16], [1.63, 4.24, 33.4], [3.8, 2.71, 31.98], [5.65, 2.42, 31.31], [2.12, 4.1, 31.22], [1.25, 2.2, 30.55], [1.86, 7.66, 52.82], [3.69, 7.67, 52.12], [0.71, 5.94, 52.05], [5.54, 7.67, 51.42], [1.31, 5.93, 49.85], [3.12, 5.94, 49.09], [0.0, 7.67, 49.16], [4.94, 5.95, 48.34], [0.84, 7.58, 46.99], [2.62, 7.71, 46.17], [5.72, 5.98, 46.17], [4.4, 7.85, 45.36], [0.12, 5.85, 43.97], [1.89, 5.98, 43.15], [5.0, 7.71, 43.15], [3.67, 6.12, 42.34], [5.61, 7.58, 40.95], [1.17, 7.71, 40.13], [4.28, 5.98, 40.13], [2.95, 7.85, 39.32], [4.88, 5.85, 37.93], [0.45, 5.98, 37.11], [3.55, 7.71, 37.11], [2.23, 6.12, 36.3], [4.27, 7.68, 34.89], [6.07, 7.75, 34.11], [2.89, 6.02, 34.11], [1.67, 7.83, 33.33], [3.2, 6.01, 31.73], [4.93, 5.66, 30.89], [2.36, 7.99, 31.2], [0.37, 5.09, 29.98], [1.86, 11.12, 52.82], [3.69, 11.13, 52.12], [0.71, 9.39, 52.05], [5.54, 11.12, 51.42], [1.31, 9.39, 49.85], [3.12, 9.4, 49.09], [0.0, 11.13, 49.16], [4.94, 9.4, 48.34], [0.84, 11.03, 46.99], [2.62, 11.16, 46.17], [5.72, 9.44, 46.17], [4.4, 11.3, 45.36], [0.12, 9.31, 43.97], [1.89, 9.44, 43.15], [5.0, 11.17, 43.15], [3.67, 9.57, 42.34], [5.61, 11.03, 40.95], [1.17, 11.16, 40.13], [4.28, 9.44, 40.13], [2.95, 11.3, 39.32], [4.88, 9.31, 37.93], [0.45, 9.44, 37.11], [3.55, 11.17, 37.11], [2.23, 9.57, 36.3], [4.44, 11.18, 34.95], [0.04, 11.26, 34.18], [3.06, 9.48, 34.19], [1.87, 11.3, 33.45], [3.87, 9.44, 32.0], [5.7, 9.71, 31.28], [2.76, 11.33, 31.4], [1.31, 9.93, 30.57], [1.86, 0.75, 52.82], [3.69, 0.76, 52.12], [0.71, 12.85, 52.05], [5.54, 0.75, 51.42], [1.31, 12.85, 49.85], [3.12, 12.86, 49.09], [0.0, 0.76, 49.16], [4.94, 12.86, 48.34], [0.84, 0.66, 46.99], [2.62, 0.8, 46.17], [5.72, 12.9, 46.17], [4.4, 0.93, 45.36], [0.12, 12.76, 43.97], [1.89, 12.89, 43.15], [5.0, 0.8, 43.15], [3.67, 13.03, 42.34], [5.61, 0.66, 40.95], [1.17, 0.8, 40.13], [4.28, 12.9, 40.13], [2.95, 0.93, 39.32], [4.88, 12.76, 37.93], [0.45, 12.89, 37.11], [3.55, 0.8, 37.11], [2.23, 13.03, 36.3], [4.47, 0.87, 34.93], [0.05, 0.78, 34.12], [3.22, 12.95, 34.22], [1.87, 0.72, 33.34], [4.27, 12.93, 31.81], [5.97, 12.93, 30.57], [2.78, 0.78, 31.24], [1.82, 12.86, 29.92]], "relaxed_positions_A": [[3.39, 5.9, 8.53], [2.05, 0.39, 7.66], [0.6, 2.09, 9.22], [1.41, 4.84, 9.53], [5.99, 6.87, 10.06], [4.62, 1.74, 10.96], [3.13, 4.05, 11.58], [4.64, 6.31, 12.18], [0.0, 1.29, 12.97], [1.57, 3.18, 13.74], [0.0, 5.45, 14.35], [4.67, 0.81, 14.96], [3.11, 2.69, 15.74], [4.65, 4.58, 16.54], [3.11, 6.84, 17.13], [1.54, 2.19, 17.72], [0.0, 4.09, 18.52], [1.57, 5.97, 19.29], [3.11, 1.33, 19.9], [4.67, 3.6, 20.51], [3.11, 5.48, 21.29], [1.54, 0.46, 22.09], [0.0, 2.72, 22.68], [1.54, 4.98, 23.27], [6.21, 6.88, 24.12], [4.67, 1.86, 24.8], [3.15, 4.16, 25.4], [4.7, 6.38, 26.17], [0.12, 1.46, 26.7], [1.83, 3.12, 27.63], [0.54, 5.51, 27.95], [4.66, 0.91, 28.6], [0.28, 12.81, 8.53], [5.16, 7.3, 7.66], [3.71, 9.01, 9.22], [4.52, 11.76, 9.53], [2.88, 13.78, 10.06], [1.51, 8.65, 10.96], [0.03, 10.96, 11.58], [1.53, 13.22, 12.18], [3.11, 8.21, 12.97], [4.67, 10.09, 13.74], [3.11, 12.36, 14.35], [1.57, 7.72, 14.96], [0.0, 9.6, 15.74], [1.54, 11.5, 16.54], [0.0, 13.76, 17.13], [4.65, 9.1, 17.72], [3.11, 11.0, 18.52], [4.67, 12.88, 19.29], [0.0, 8.24, 19.9], [1.57, 10.51, 20.51], [0.0, 12.39, 21.29], [4.65, 7.38, 22.09], [3.11, 9.64, 22.68], [4.65, 11.9, 23.27], [3.11, 13.78, 24.05], [1.61, 8.78, 24.88], [6.03, 10.92, 25.58], [1.44, 13.25, 25.92], [3.28, 8.44, 26.85], [4.57, 10.37, 27.98], [2.89, 12.64, 28.17], [1.39, 8.01, 28.53], [1.77, 4.21, 52.79], [3.6, 4.22, 52.1], [0.62, 2.48, 52.02], [5.44, 4.21, 51.4], [1.22, 2.48, 49.83], [3.02, 2.49, 49.06], [-0.1, 4.22, 49.13], [4.84, 2.49, 48.32], [0.74, 4.12, 46.96], [2.52, 4.26, 46.14], [5.62, 2.53, 46.15], [4.3, 4.39, 45.33], [0.02, 2.4, 43.94], [1.8, 2.53, 43.12], [4.9, 4.26, 43.13], [3.58, 2.67, 42.31], [5.51, 4.12, 40.92], [1.07, 4.26, 40.11], [4.18, 2.53, 40.11], [2.85, 4.39, 39.29], [4.79, 2.4, 37.9], [0.35, 2.53, 37.09], [3.46, 4.26, 37.09], [2.13, 2.67, 36.27], [4.17, 4.35, 34.92], [5.99, 4.29, 34.16], [2.99, 2.55, 34.14], [1.58, 4.24, 33.38], [3.8, 2.71, 32.0], [5.67, 2.41, 31.36], [2.12, 4.1, 31.19], [1.27, 2.18, 30.59], [1.77, 7.67, 52.79], [3.6, 7.67, 52.1], [0.62, 5.94, 52.02], [5.44, 7.67, 51.4], [1.22, 5.94, 49.83], [3.02, 5.95, 49.06], [-0.1, 7.67, 49.13], [4.84, 5.95, 48.32], [0.74, 7.58, 46.96], [2.52, 7.71, 46.14], [5.62, 5.99, 46.15], [4.3, 7.85, 45.33], [0.02, 5.85, 43.94], [1.8, 5.98, 43.12], [4.9, 7.72, 43.13], [3.58, 6.12, 42.31], [5.51, 7.58, 40.92], [1.07, 7.71, 40.11], [4.18, 5.99, 40.11], [2.85, 7.85, 39.29], [4.79, 5.85, 37.9], [0.35, 5.98, 37.09], [3.46, 7.72, 37.09], [2.13, 6.12, 36.27], [4.22, 7.68, 34.9], [6.02, 7.76, 34.1], [2.84, 6.02, 34.08], [1.62, 7.83, 33.32], [3.19, 6.01, 31.74], [4.92, 5.64, 30.88], [2.34, 8.0, 31.18], [0.34, 5.02, 29.96], [1.77, 11.12, 52.79], [3.6, 11.13, 52.1], [0.62, 9.4, 52.02], [5.44, 11.13, 51.4], [1.22, 9.39, 49.83], [3.02, 9.4, 49.06], [-0.1, 11.13, 49.13], [4.84, 9.41, 48.32], [0.74, 11.04, 46.96], [2.52, 11.17, 46.14], [5.62, 9.45, 46.15], [4.3, 11.31, 45.33], [0.02, 9.31, 43.94], [1.8, 9.44, 43.12], [4.9, 11.17, 43.13], [3.58, 9.58, 42.31], [5.51, 11.04, 40.92], [1.07, 11.17, 40.11], [4.18, 9.45, 40.11], [2.85, 11.31, 39.29], [4.79, 9.31, 37.9], [0.35, 9.44, 37.09], [3.46, 11.17, 37.09], [2.13, 9.58, 36.27], [4.4, 11.17, 34.97], [0.01, 11.26, 34.18], [3.02, 9.48, 34.17], [1.85, 11.3, 33.45], [3.87, 9.41, 32.02], [5.71, 9.72, 31.32], [2.78, 11.34, 31.41], [1.32, 9.96, 30.62], [1.77, 0.75, 52.79], [3.6, 0.76, 52.1], [0.62, 12.85, 52.02], [5.44, 0.76, 51.4], [1.22, 12.85, 49.83], [3.02, 12.86, 49.06], [-0.1, 0.76, 49.13], [4.84, 12.86, 48.32], [0.74, 0.67, 46.96], [2.52, 0.8, 46.14], [5.62, 12.9, 46.15], [4.3, 0.94, 45.33], [0.02, 12.77, 43.94], [1.8, 12.9, 43.12], [4.9, 0.8, 43.13], [3.58, 13.04, 42.31], [5.51, 0.67, 40.92], [1.07, 0.8, 40.11], [4.18, 12.9, 40.11], [2.85, 0.94, 39.29], [4.79, 12.77, 37.9], [0.35, 12.9, 37.09], [3.46, 0.8, 37.09], [2.13, 13.04, 36.27], [4.42, 0.88, 34.95], [0.02, 0.77, 34.12], [3.21, 12.95, 34.19], [1.85, 0.72, 33.34], [4.27, 12.93, 31.9], [5.95, 12.95, 30.48], [2.79, 0.76, 31.26], [1.88, 12.85, 29.92]], "largest_force_eV_per_A": 0.012}, "notes_on_the_results": {"warnings": ["In r²SCAN's narrower gaps the two crystals' bands overlap, so charge that passes between them may make the offsets too small.", "The joined cell has rearranged, moving an atom of O in HgCdO₂ by 1.2 Å, and another search could end elsewhere."]}, "run_times": ["structure search with the learned potential PET-MAD and D3 (192 atoms): 560 s on 16 vCPUs (AMD EPYC).", "r²SCAN+rVV10 potentials and edges of a bulk crystal in our DFT code, 2 runs (4 to 8 atoms): 4 to 8 s each on 16 vCPUs (AMD EPYC).", "HSE06 band edges of a bulk crystal in our DFT code, 2 runs (4 to 8 atoms): 6 to 22 s each on 16 vCPUs (AMD EPYC, Intel Xeon).", "r²SCAN+rVV10 relaxation of a slab in our DFT code, 5 runs (64 to 192 atoms): 106 to 1,833 s each on 16 vCPUs (AMD EPYC, Intel Xeon).", "r²SCAN+rVV10 single point of a slab in our DFT code, 5 runs (64 to 192 atoms): 51 to 884 s each on 16 vCPUs (AMD EPYC, Intel Xeon)."]}